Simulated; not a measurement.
{"material": "R-3m PdCoO₂(0001) on C2/m As₂Te₃(100)", "family": "metals on semiconductors and insulators", "design": {"substrate": "As2Te3", "film": "PdCoO2", "fit": 1}, "method": "One abrupt interface between two stoichiometric slabs in vacuum, at 0 K, with the film strained to the substrate. Indices are on the axes of each space group's standard setting. Each crystal was relaxed beforehand in r²SCAN+rVV10 in VASP. The learned potential PET-MAD ranked its faces and endings, and with D3 chose the arrangement, and but for magnetic metals and some other magnets set the film's thinning and inner displacements and each slab's far face, which DFT holds as they are. r²SCAN+rVV10 in our DFT code (PAW, 480 eV, dipole correction) relaxed up to 6 Å on each side of the interface, and the same atoms of each slab alone, for up to three pairs of endings. The values are those of the pair with the highest work of separation less the cost of its two cuts, which is the potential's less what the bare slabs gain in DFT. Band edges are those of the unstrained bulk crystals in HSE06, plus any spin–orbit shift from r²SCAN in VASP, lined up by the atoms' potentials in each slab's middle, and followed to the interface along any field there.", "check_against_measurements": {"summary": "The barriers were compared with published measurements on 249 pairs, whatever face was measured and with a pair's two barriers related by its measured gap, and were 0.45 eV off for electrons and 0.53 for holes (root mean square), with the largest misses on wide gaps. Their differences between two substrates under one metal beat predicting none, though for electrons only narrowly without the gaps of over 5 eV, but those between two metals on one substrate didn't: they were 0.44 eV off against 0.38, though 70% of those measured at 0.2 eV or more had the right sign. The works were compared with those of 62 pairs, mostly from liquid drops on ceramics or glass and then raised by 28% (the median by which the solid metals' calculated surface energies exceed their liquids' measured surface tensions), and were 0.76 J/m² too high on average, most of all on nitrides, SiC and diamond, and their differences were worse than predicting none (1.04 against 0.54 J/m²). The dipole is unchecked. Where two metals' barriers were calculated to differ by 0.65 eV or more, the measured difference was typically a third of that, so a ranking of metals is the calculation's, and may not hold in real contacts. The 25 electron barriers that were calculated at 0.6 eV or less, with 1.5 eV or more for holes, were 0.5 eV too low on average. About a fifth of the library was added after this comparison: most of its magnets, ordered alloys and semimetals, every crystal of over 24 atoms, and those with Pr, Nd or a noble gas. Eleven electron barriers with those metals, seven of them Cr's, were then 0.77 eV off, or 0.43 without Cr on BN, which was 2.2 eV too low. Three more were stopped unfinished.", "properties": {"electron barrier": {"bar": "missed, with an error in a change of substrate of 0.63 eV, against a bar of 0.40 and 1.31 for predicting no change", "least_change_taken_as_resolved": "0.65 eV"}, "hole barrier": {"bar": "missed, with an error in a change of substrate of 0.80 eV, against a bar of 0.40 and 1.71 for predicting no change", "least_change_taken_as_resolved": "0.8 eV"}}, "failed": {"a barrier's change between two metals on one substrate": "an error of 0.44 eV, against a bar of 0.40 and 0.38 for predicting no change", "work of separation": "an error in a change of 1.04 J/m², against a bar of 0.45 and 0.54 for predicting no change"}}, "known_limit": "Against measurements of liquid metals on crystals with a gap, this method's works of separation did worse than predicting no change. They are those of ideal, clean faces, and can be many times the measured ones, above all on diamond, SiC and nitrides. Our DFT code often warns that a k-mesh, which is shifted off Γ, lacks the crystal's symmetry. For 107 bulk crystals with that warning, the HSE06 gaps were within 0.1 eV of VASP's. Its effect on the slabs is untested.", "warnings": ["Spin–orbit coupling may close or invert As₂Te₃'s gap, which these edges don't allow for, so they may be out by a few tenths of an eV.", "Nothing tests how far the two crystals would react in time, or whether this interface could be grown. Other faces, endings or oxygen contents can give very different values."], "caution": "Some of these results are doubtful; see the notes after them.", "substrate": {"formula": "As2Te3", "space_group": "C2/m", "lattice_lengths_A": [14.653, 4.022, 10.022], "face": "(100)", "cells_in_the_ending": 1, "outer_planes_before_relaxing": "Te, AsTe at 1.3 Å, AsTe at 2.6 Å", "on_the_relaxed_bare_face": "each element's outermost atom lies at a depth of 0.0 Å for Te and 1.2 Å for As", "hse06_gap_eV": 0.67, "r2scan_rvv10_gap_without_spin_orbit_coupling_eV": 0.57, "spin_orbit_coupling_included": true, "bare_ionisation_energy_eV": 4.88, "bare_electron_affinity_eV": 4.22}, "film": {"formula": "PdCoO2", "space_group": "R-3m", "lattice_lengths_A": [2.817, 2.817, 17.74], "face": "(0001)", "cells_in_the_ending": 1, "outer_planes_before_relaxing": "Pd, O at 2.0 Å, Co at 3.0 Å", "on_the_relaxed_bare_face": "each element's outermost atom lies at a depth of 0.0 Å for Pd, 2.1 Å for O and 3.0 Å for Co", "note": "The lattice lengths are the unstrained crystal's, and the bare levels the strained film's.", "bare_work_function_eV": 4.6}, "fit": "12 cells of PdCoO₂(0001) on 2 of As₂Te₃(100), with [2-1-10] along [010], in 80.6 Å² and 176 atoms; the film is strained by +2.7% and −4.8% in the plane and +0.7% along its normal", "values": {"electron_barrier_eV": 0.36, "hole_barrier_eV": 0.31, "work_of_separation_J_per_m2": 2.78, "shortest_distance_across_A": 2.33, "interface_dipole_eV": 0.02}, "standard_errors": {}, "definitions": {"electron_barrier_eV": "The substrate's conduction edge less the Fermi level.", "hole_barrier_eV": "The Fermi level less the substrate's valence edge.", "work_of_separation_J_per_m2": "The energy to part the interface into two relaxed slabs, with the film still strained.", "shortest_distance_across_A": "The shortest distance between an atom of the substrate and one of the film.", "interface_dipole_eV": "How far joining raises the film's levels against the substrate's, from where a common vacuum level puts them."}, "search": ["the learned potential PET-MAD, with D3's dispersion, relaxed 32 placings of 2 pairs of endings, and has a work of separation of 2.69 J/m² for this one", "As₂Te₃ ends, before relaxing and in one cell of its face, in Te, AsTe at 1.3 Å, AsTe at 2.6 Å", "PdCoO₂ ends, before relaxing and in one cell of its face, in Pd, O at 2.0 Å, Co at 3.0 Å"], "other_endings": [], "bonding": "shortest distance across 2.33 Å (Pd–As, the film's atom first); contacts within 1.17 times their covalent radii and 0.7 Å of both atoms' shortest: Pd–As 7.4 per nm² at 2.33–2.85 Å, Pd–Te 12.4 per nm² at 2.49–2.70 Å", "structure": {"cell_A": [[8.043, 0.0, 0.0], [0.0, 10.022, 0.0], [0.0, 0.0, 53.76]], "symbols": "Te As Te As Te Te As Te As Te Te As Te As Te Te As Te As Te Te As Te As Te Te As Te As Te Te As Te As Te Te As Te As Te Te As Te As Te Te As Te As Te Te As Te As Te Te As Te As Te Te As Te As Te Te As Te As Te Te As Te As Te Te As Te As Te O Co O Pd O Co O Pd O Co O Pd O Co O Pd O Co O Pd O Co O Pd O Co O Pd O Co O Pd O Co O Pd O Co O Pd O Co O Pd O Co O Pd O Co O Pd O Co O Pd O Co O Pd O Co O Pd O Co O Pd O Co O Pd O Co O Pd O Co O Pd O Co O Pd O Co O Pd O Co O Pd O Co O Pd", "substrate_atoms": 80, "positions_from_the_learned_potential_A": [[2.01, 5.13, 7.01], [8.04, 6.5, 8.21], [4.01, 1.83, 8.43], [2.0, 3.48, 9.55], [2.0, 8.78, 9.86], [4.02, 5.36, 10.58], [8.03, 0.61, 10.89], [2.0, 2.27, 12.01], [2.01, 7.55, 12.18], [0.0, 8.96, 13.39], [4.02, 4.61, 14.38], [2.01, 6.02, 15.59], [2.01, 1.3, 15.76], [4.02, 2.95, 16.87], [4.02, 8.18, 17.14], [2.01, 4.8, 17.93], [2.01, 0.01, 18.2], [4.02, 1.66, 19.31], [4.02, 6.96, 19.49], [2.01, 8.37, 20.69], [2.01, 4.02, 21.68], [0.0, 5.43, 22.89], [4.02, 0.71, 23.07], [2.01, 2.36, 24.18], [2.01, 7.59, 24.45], [4.02, 4.21, 25.23], [0.0, 9.44, 25.5], [2.01, 1.07, 26.61], [2.01, 6.37, 26.79], [0.0, 7.78, 28.0], [4.02, 3.43, 28.99], [2.01, 4.95, 29.79], [2.03, 0.12, 30.92], [4.09, 2.12, 31.29], [3.94, 7.08, 31.72], [1.96, 4.03, 32.31], [2.26, 9.58, 33.55], [4.21, 1.26, 34.77], [4.13, 4.64, 35.11], [1.54, 6.73, 34.85], [6.03, 5.13, 7.01], [4.02, 6.5, 8.21], [8.03, 1.83, 8.43], [6.02, 3.48, 9.55], [6.03, 8.78, 9.86], [8.04, 5.36, 10.58], [4.01, 0.61, 10.89], [6.03, 2.27, 12.01], [6.03, 7.55, 12.18], [4.02, 8.96, 13.39], [8.04, 4.61, 14.38], [6.03, 6.02, 15.59], [6.03, 1.3, 15.76], [8.04, 2.95, 16.87], [8.04, 8.18, 17.14], [6.03, 4.8, 17.93], [6.03, 0.01, 18.2], [8.04, 1.66, 19.31], [8.04, 6.96, 19.49], [6.03, 8.37, 20.69], [6.03, 4.02, 21.68], [4.02, 5.43, 22.89], [8.04, 0.71, 23.07], [6.03, 2.36, 24.18], [6.03, 7.59, 24.45], [8.04, 4.21, 25.23], [4.02, 9.44, 25.5], [6.03, 1.07, 26.61], [6.03, 6.37, 26.79], [4.02, 7.78, 28.0], [8.04, 3.43, 28.99], [5.94, 5.57, 30.71], [6.01, 0.43, 30.13], [0.02, 2.17, 31.36], [7.8, 7.23, 31.8], [6.05, 3.81, 32.64], [5.84, 8.93, 32.29], [0.0, 0.6, 34.36], [0.19, 3.7, 35.09], [5.65, 7.33, 34.88], [2.88, 2.11, 46.75], [2.88, 0.46, 45.86], [2.88, 8.85, 44.86], [2.87, 8.84, 42.89], [2.88, 8.84, 40.9], [2.87, 2.19, 39.93], [2.85, 0.55, 38.97], [2.89, 0.56, 36.86], [2.88, 7.12, 46.75], [2.88, 5.47, 45.86], [2.88, 3.84, 44.86], [2.87, 3.83, 42.89], [2.88, 3.83, 40.89], [2.87, 7.21, 39.93], [2.87, 5.57, 38.96], [2.84, 5.62, 36.84], [1.53, 4.62, 46.75], [1.54, 2.97, 45.86], [1.54, 1.34, 44.86], [1.53, 1.33, 42.89], [1.53, 1.33, 40.9], [1.53, 4.7, 39.92], [1.54, 3.06, 38.98], [1.54, 3.05, 36.85], [0.19, 2.11, 46.75], [0.2, 0.46, 45.86], [0.2, 8.85, 44.86], [0.19, 8.84, 42.89], [0.19, 8.84, 40.91], [0.19, 2.2, 39.93], [0.2, 0.56, 38.95], [0.2, 0.57, 36.86], [1.53, 9.63, 46.75], [1.54, 7.98, 45.86], [1.54, 6.35, 44.86], [1.53, 6.34, 42.89], [1.53, 6.33, 40.9], [1.53, 9.72, 39.95], [1.53, 8.11, 38.99], [1.54, 8.11, 36.92], [0.19, 7.12, 46.75], [0.2, 5.47, 45.86], [0.2, 3.84, 44.86], [0.19, 3.83, 42.89], [0.19, 3.83, 40.9], [0.19, 7.21, 39.93], [0.18, 5.57, 38.94], [0.19, 5.54, 36.76], [6.9, 4.62, 46.75], [6.9, 2.97, 45.86], [6.9, 1.34, 44.86], [6.9, 1.33, 42.89], [6.9, 1.32, 40.9], [6.89, 4.7, 39.92], [6.88, 3.05, 38.98], [6.88, 3.04, 36.85], [5.56, 2.11, 46.75], [5.56, 0.46, 45.86], [5.56, 8.85, 44.86], [5.56, 8.84, 42.89], [5.55, 8.84, 40.89], [5.55, 2.19, 39.93], [5.57, 0.54, 38.96], [5.54, 0.52, 36.86], [6.9, 9.63, 46.75], [6.9, 7.98, 45.86], [6.9, 6.35, 44.86], [6.9, 6.34, 42.89], [6.89, 6.33, 40.89], [6.9, 9.71, 39.94], [6.92, 8.09, 38.98], [6.93, 8.07, 36.91], [5.56, 7.12, 46.75], [5.56, 5.47, 45.86], [5.56, 3.84, 44.86], [5.56, 3.83, 42.89], [5.55, 3.82, 40.89], [5.55, 7.21, 39.91], [5.56, 5.56, 38.95], [5.55, 5.55, 36.81], [4.22, 4.62, 46.75], [4.22, 2.97, 45.86], [4.22, 1.34, 44.86], [4.22, 1.33, 42.89], [4.22, 1.31, 40.9], [4.22, 4.7, 39.92], [4.21, 3.06, 38.95], [4.21, 3.0, 36.8], [4.22, 9.63, 46.75], [4.22, 7.98, 45.86], [4.22, 6.35, 44.86], [4.22, 6.34, 42.89], [4.22, 6.33, 40.89], [4.21, 9.71, 39.92], [4.19, 8.09, 38.96], [4.24, 8.06, 36.86]], "relaxed_positions_A": [[2.01, 5.13, 7.01], [8.04, 6.5, 8.21], [4.01, 1.83, 8.43], [2.0, 3.48, 9.55], [2.0, 8.78, 9.86], [4.02, 5.36, 10.58], [8.03, 0.61, 10.89], [2.0, 2.27, 12.01], [2.01, 7.55, 12.18], [0.0, 8.96, 13.39], [4.02, 4.61, 14.38], [2.01, 6.02, 15.59], [2.01, 1.3, 15.76], [4.02, 2.95, 16.87], [4.02, 8.18, 17.14], [2.01, 4.8, 17.93], [2.01, 0.01, 18.2], [4.02, 1.66, 19.31], [4.02, 6.96, 19.49], [2.01, 8.37, 20.69], [2.01, 4.02, 21.68], [0.0, 5.43, 22.89], [4.02, 0.71, 23.07], [2.01, 2.36, 24.18], [2.01, 7.59, 24.45], [4.02, 4.21, 25.23], [0.0, 9.44, 25.5], [2.01, 1.07, 26.61], [2.01, 6.37, 26.79], [0.0, 7.78, 28.0], [4.02, 3.43, 28.99], [2.02, 4.96, 29.75], [1.99, 0.15, 30.85], [4.07, 2.07, 31.24], [3.93, 7.03, 31.72], [1.9, 4.07, 32.27], [2.17, 9.57, 33.43], [4.15, 1.22, 34.78], [4.13, 4.61, 35.09], [1.49, 6.71, 34.86], [6.03, 5.13, 7.01], [4.02, 6.5, 8.21], [8.03, 1.83, 8.43], [6.02, 3.48, 9.55], [6.03, 8.78, 9.86], [8.04, 5.36, 10.58], [4.01, 0.61, 10.89], [6.03, 2.27, 12.01], [6.03, 7.55, 12.18], [4.02, 8.96, 13.39], [8.04, 4.61, 14.38], [6.03, 6.02, 15.59], [6.03, 1.3, 15.76], [8.04, 2.95, 16.87], [8.04, 8.18, 17.14], [6.03, 4.8, 17.93], [6.03, 0.01, 18.2], [8.04, 1.66, 19.31], [8.04, 6.96, 19.49], [6.03, 8.37, 20.69], [6.03, 4.02, 21.68], [4.02, 5.43, 22.89], [8.04, 0.71, 23.07], [6.03, 2.36, 24.18], [6.03, 7.59, 24.45], [8.04, 4.21, 25.23], [4.02, 9.44, 25.5], [6.03, 1.07, 26.61], [6.03, 6.37, 26.79], [4.02, 7.78, 28.0], [8.04, 3.43, 28.99], [5.94, 5.55, 30.7], [5.95, 0.41, 30.05], [0.03, 2.22, 31.34], [7.77, 7.24, 31.81], [6.03, 3.78, 32.63], [5.78, 8.9, 32.22], [-0.05, 0.68, 34.41], [0.26, 3.39, 34.96], [5.67, 7.33, 34.9], [2.88, 2.12, 46.8], [2.88, 0.47, 45.91], [2.88, 8.86, 44.91], [2.88, 8.85, 42.94], [2.88, 8.84, 40.95], [2.88, 2.19, 39.98], [2.85, 0.55, 39.01], [2.91, 0.56, 36.9], [2.88, 7.13, 46.8], [2.88, 5.48, 45.91], [2.88, 3.85, 44.91], [2.88, 3.84, 42.94], [2.88, 3.83, 40.94], [2.87, 7.21, 39.97], [2.87, 5.57, 38.99], [2.86, 5.61, 36.85], [1.54, 4.62, 46.8], [1.54, 2.97, 45.91], [1.54, 1.34, 44.91], [1.54, 1.33, 42.94], [1.53, 1.34, 40.95], [1.53, 4.7, 39.96], [1.55, 3.06, 39.01], [1.52, 3.06, 36.9], [0.2, 2.12, 46.8], [0.2, 0.47, 45.91], [0.2, 8.86, 44.91], [0.19, 8.85, 42.94], [0.19, 8.83, 40.96], [0.19, 2.2, 39.97], [0.2, 0.56, 39.0], [0.21, 0.52, 36.91], [1.54, 9.63, 46.8], [1.54, 7.99, 45.91], [1.54, 6.35, 44.91], [1.54, 6.34, 42.94], [1.53, 6.33, 40.94], [1.53, 9.72, 39.99], [1.53, 8.11, 39.03], [1.53, 8.06, 36.95], [0.2, 7.13, 46.8], [0.2, 5.48, 45.91], [0.2, 3.85, 44.91], [0.19, 3.84, 42.94], [0.19, 3.83, 40.94], [0.2, 7.2, 39.97], [0.18, 5.55, 38.98], [0.21, 5.56, 36.81], [6.9, 4.62, 46.8], [6.9, 2.97, 45.91], [6.9, 1.34, 44.91], [6.9, 1.33, 42.94], [6.9, 1.33, 40.94], [6.89, 4.7, 39.96], [6.88, 3.06, 38.99], [6.95, 3.05, 36.88], [5.56, 2.12, 46.8], [5.56, 0.47, 45.91], [5.56, 8.86, 44.91], [5.56, 8.85, 42.94], [5.56, 8.84, 40.94], [5.55, 2.19, 39.96], [5.57, 0.54, 38.99], [5.54, 0.54, 36.89], [6.9, 9.63, 46.8], [6.9, 7.99, 45.91], [6.9, 6.35, 44.91], [6.9, 6.34, 42.94], [6.89, 6.33, 40.94], [6.9, 9.71, 39.98], [6.92, 8.09, 39.02], [6.9, 8.07, 36.95], [5.56, 7.13, 46.8], [5.56, 5.48, 45.91], [5.56, 3.85, 44.91], [5.56, 3.84, 42.94], [5.55, 3.82, 40.94], [5.55, 7.2, 39.95], [5.56, 5.55, 38.97], [5.56, 5.56, 36.81], [4.22, 4.62, 46.8], [4.22, 2.97, 45.91], [4.22, 1.34, 44.91], [4.22, 1.33, 42.94], [4.22, 1.32, 40.94], [4.22, 4.7, 39.96], [4.21, 3.05, 38.98], [4.23, 3.01, 36.81], [4.22, 9.63, 46.8], [4.22, 7.99, 45.91], [4.22, 6.35, 44.91], [4.22, 6.34, 42.94], [4.22, 6.33, 40.93], [4.21, 9.71, 39.97], [4.19, 8.09, 39.0], [4.26, 8.06, 36.9]], "largest_force_eV_per_A": 0.033}, "notes_on_the_results": {"warnings": ["The joined cell has rearranged, moving an atom of As in As₂Te₃ by 2.6 Å, and another search could end elsewhere."]}, "run_times": ["structure search with the learned potential PET-MAD and D3 (176 atoms): 290 s on 16 vCPUs (Intel Xeon).", "r²SCAN+rVV10 potentials and edges of a bulk crystal in our DFT code (10 atoms): 6 s on 16 vCPUs (AMD EPYC).", "HSE06 band edges of a bulk crystal in our DFT code (10 atoms): 19 s on 16 vCPUs (AMD EPYC).", "r²SCAN+rVV10 relaxation of a slab in our DFT code, 3 runs (80 to 176 atoms): 88 to 815 s each on 16 vCPUs (AMD EPYC, Intel Xeon).", "r²SCAN+rVV10 single point of a slab in our DFT code, 3 runs (80 to 176 atoms): 133 to 1,082 s each on 16 vCPUs (AMD EPYC, Intel Xeon)."]}